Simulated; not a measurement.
{"material": "Fm-3m PbS(100) on P6₃/mmc Al₅C₃N(0001)", "family": "junctions of semiconductors and insulators", "design": {"substrate": "Al5C3N", "film": "PbS", "fit": 1}, "method": "One abrupt interface between two stoichiometric slabs in vacuum, at 0 K, with the film strained to the substrate. Indices are on the axes of each space group's standard setting. Each crystal was relaxed beforehand in r²SCAN+rVV10 in VASP. The learned potential PET-MAD ranked its faces and endings, and with D3 chose the arrangement, and but for magnetic metals and some other magnets set the film's thinning and inner displacements and each slab's far face, which DFT holds as they are. r²SCAN+rVV10 in our DFT code (PAW, 480 eV, dipole correction) relaxed up to 6 Å on each side of the interface, and the same atoms of each slab alone, for up to three pairs of endings. The values are those of the pair with the highest work of separation less the cost of its two cuts, which is the potential's less what the bare slabs gain in DFT. Band edges are those of the unstrained bulk crystals in HSE06, plus any spin–orbit shift, lined up by the atoms' potentials in each slab's middle, and followed to the interface along any field there. The spin–orbit shifts of PbS are HSE06's own, on that build. They're how far the whole zone's edges move, against the mean potential, when the coupling is turned on.", "check_against_measurements": {"summary": "The valence offsets were compared with published measurements on 103 pairs, whatever face was measured, and the conduction offsets on 40, many of them derived from measured gaps. They were 0.91 and 0.93 eV off (root mean square). Half of the valence offsets were within 0.38 eV, but 19 missed by over 1 eV, and the worst by 3.9 eV. Sorted afterwards, those with a face that is said to be made neutral by a partly filled plane, or with a warning of a field, did no better than predicting no change, and those with a gap of over 6 eV were about 1.2 eV off. The work and the dipole are unchecked. About a fifth of the library was added after this comparison: most of its magnets, ordered alloys and semimetals, every crystal of over 24 atoms, and those with Pr, Nd or a noble gas.", "properties": {"valence offset": {"bar": "missed, with a mean error in a change of 0.92 eV, against a bar of 0.35 and 1.76 for predicting no change", "least_change_taken_as_resolved": "0.95 eV"}, "conduction offset": {"bar": "missed, with a mean error in a change of 0.70 eV, against a bar of 0.35 and 1.42 for predicting no change", "least_change_taken_as_resolved": "0.95 eV"}}}, "known_limit": "Our DFT code often warns that a k-mesh, which is shifted off Γ, lacks the crystal's symmetry. For 107 bulk crystals with that warning, the HSE06 gaps were within 0.1 eV of VASP's. Its effect on the slabs is untested.", "warnings": ["Nothing tests how far the two crystals would react in time, or whether this interface could be grown. Other faces, endings or oxygen contents can give very different values."], "caution": "Some of these results are doubtful; see the notes after them.", "substrate": {"formula": "Al5C3N", "space_group": "P6_3/mmc", "lattice_lengths_A": [3.322, 3.322, 20.757], "face": "(0001)", "cells_in_the_ending": 1, "outer_planes_before_relaxing": "AlC, Al at 2.2 Å", "on_the_relaxed_bare_face": "each element's outermost atom lies at a depth of 0.0 Å for Al, 0.2 Å for C and 8.4 Å for N", "hse06_gap_eV": 2.3, "r2scan_rvv10_gap_without_spin_orbit_coupling_eV": 1.8, "spin_orbit_coupling_included": false, "bare_ionisation_energy_eV": 4.83, "bare_electron_affinity_eV": 2.53}, "film": {"formula": "PbS", "space_group": "Fm-3m", "lattice_lengths_A": [5.944, 5.944, 5.944], "face": "(100)", "cells_in_the_ending": 1, "outer_planes_before_relaxing": "PbS, PbS at 3.0 Å", "on_the_relaxed_bare_face": "each element's outermost atom lies at a depth of 0.0 Å for Pb and 0.1 Å for S", "note": "The lattice lengths are the unstrained crystal's, and the bare levels the strained film's.", "hse06_gap_eV": 0.3, "r2scan_rvv10_gap_without_spin_orbit_coupling_eV": 0.59, "spin_orbit_coupling_included": true, "bare_ionisation_energy_eV": 4.33, "bare_electron_affinity_eV": 4.03}, "fit": "5 cells of PbS(100) on 9 of Al₅C₃N(0001), with [001] along [1-100], in 86.0 Å² and 242 atoms; the film is strained by +0.6% and −3.2% in the plane and +0.6% along its normal", "values": {"valence_offset_eV": 0.23, "conduction_offset_eV": -1.77, "work_of_separation_J_per_m2": 0.63, "shortest_distance_across_A": 2.57, "interface_dipole_eV": -0.27, "alignment": "straddling (type I), with the lower conduction edge in PbS and the higher valence edge in PbS"}, "standard_errors": {}, "definitions": {"valence_offset_eV": "The film's valence edge less the substrate's.", "conduction_offset_eV": "The film's conduction edge less the substrate's.", "work_of_separation_J_per_m2": "The energy to part the interface into two relaxed slabs, with the film still strained.", "shortest_distance_across_A": "The shortest distance between an atom of the substrate and one of the film.", "interface_dipole_eV": "How far joining raises the film's levels against the substrate's, from where a common vacuum level puts them."}, "search": ["the learned potential PET-MAD, with D3's dispersion, relaxed 32 placings of 2 pairs of endings, and has a work of separation of 0.62 J/m² for this one", "Al₅C₃N ends, before relaxing and in one cell of its face, in AlC, Al at 2.2 Å", "PbS ends, before relaxing and in one cell of its face, in PbS, PbS at 3.0 Å"], "other_endings": ["in the same DFT with Al₅C₃N ending in AlN, AlC at 2.1 Å, which ranks 0.13 J/m² behind: valence offset +0.26 eV, conduction offset −1.74 eV, dipole −0.68 eV and work of separation 0.50 J/m², with a bare ionisation energy of 5.27 eV for Al₅C₃N and S–Al nearest across (its joined cell's furthest atom, of Al, moved 0.40 Å)"], "bonding": "shortest distance across 2.57 Å (S–Al, the film's atom first); contacts within 1.17 times their covalent radii and 0.7 Å of both atoms' shortest: S–Al 2.3 per nm² at 2.57 Å, Pb–Al 3.5 per nm² at 3.00–3.03 Å", "structure": {"cell_A": [[0.0, 5.754, 0.0], [-14.95, -2.877, 0.0], [0.0, 0.0, 56.0]], "symbols": "Al N Al C Al C Al C Al Al N Al C Al C Al C Al Al N Al C Al C Al C Al Al N Al C Al C Al C Al Al N Al C Al C Al C Al Al N Al C Al C Al C Al Al N Al C Al C Al C Al Al N Al C Al C Al C Al Al N Al C Al C Al C Al Al N Al C Al C Al C Al Al N Al C Al C Al C Al Al N Al C Al C Al C Al Al N Al C Al C Al C Al Al N Al C Al C Al C Al Al N Al C Al C Al C Al Al N Al C Al C Al C Al Al N Al C Al C Al C Al Al N Al C Al C Al C Al Pb S Pb S Pb S Pb S Pb S Pb S Pb S Pb S Pb S Pb S Pb S Pb S Pb S Pb S Pb S Pb S Pb S Pb S Pb S Pb S Pb S Pb S Pb S Pb S Pb S Pb S Pb S Pb S Pb S Pb S Pb S Pb S Pb S Pb S Pb S Pb S Pb S Pb S Pb S Pb S", "substrate_atoms": 162, "positions_from_the_learned_potential_A": [[-11.63, 0.96, 6.9], [-13.29, -0.0, 6.76], [-13.29, -0.0, 8.79], [-11.63, 0.96, 9.11], [-11.63, 0.96, 11.02], [-13.29, -0.0, 12.01], [-13.29, 1.92, 13.01], [-13.29, 1.92, 14.92], [-13.29, -0.0, 15.21], [-13.29, 1.92, 17.2], [-13.29, -0.0, 17.2], [-13.29, -0.0, 19.19], [-13.29, 1.92, 19.49], [-13.31, 1.91, 21.4], [-13.31, 0.0, 22.39], [-11.63, 0.95, 23.3], [-11.63, 0.98, 25.21], [-13.25, -0.0, 25.48], [-8.3, 0.96, 6.9], [-9.96, -0.0, 6.76], [-9.97, -0.0, 8.79], [-8.3, 0.96, 9.11], [-8.31, 0.96, 11.02], [-9.97, -0.0, 12.01], [-9.97, 1.92, 13.01], [-9.97, 1.92, 14.92], [-9.97, -0.0, 15.21], [-9.97, 1.92, 17.2], [-9.97, -0.0, 17.2], [-9.97, -0.0, 19.19], [-9.97, 1.92, 19.49], [-9.94, 1.91, 21.4], [-9.95, 0.0, 22.39], [-8.27, 0.97, 23.46], [-8.29, 0.94, 25.45], [-10.01, -0.0, 25.48], [-9.97, 3.83, 6.9], [-11.63, 2.87, 6.76], [-11.63, 2.87, 8.79], [-9.96, 3.83, 9.11], [-9.97, -1.92, 11.02], [-11.63, 2.88, 12.01], [-11.63, -0.96, 13.01], [-11.63, -0.96, 14.92], [-11.63, 2.88, 15.21], [-11.63, -0.96, 17.2], [-11.63, 2.88, 17.2], [-11.63, 2.88, 19.19], [-11.63, -0.96, 19.49], [-11.63, -0.99, 21.4], [-11.63, 2.88, 22.38], [-9.93, 3.83, 23.36], [-9.96, -1.91, 25.29], [-11.63, 2.89, 25.39], [-4.98, 0.96, 6.9], [-6.64, -0.0, 6.76], [-6.64, -0.0, 8.79], [-4.98, 0.96, 9.11], [-4.98, 0.96, 11.02], [-6.64, -0.0, 12.01], [-6.64, 1.92, 13.01], [-6.64, 1.92, 14.92], [-6.64, -0.0, 15.21], [-6.64, 1.92, 17.2], [-6.64, -0.0, 17.2], [-6.64, -0.0, 19.19], [-6.64, 1.92, 19.49], [-6.66, 1.94, 21.4], [-6.66, -0.0, 22.39], [-5.02, 0.95, 23.31], [-4.98, 0.97, 25.22], [-6.57, 0.0, 25.73], [-6.64, 3.83, 6.9], [-8.3, 2.87, 6.76], [-8.3, 2.87, 8.79], [-6.64, 3.83, 9.11], [-6.64, 3.84, 11.02], [-8.31, 2.88, 12.01], [-8.31, -0.96, 13.01], [-8.31, -0.96, 14.92], [-8.31, 2.88, 15.21], [-8.31, -0.96, 17.2], [-8.31, 2.88, 17.2], [-8.31, 2.88, 19.19], [-8.31, -0.96, 19.49], [-8.3, -0.93, 21.4], [-8.3, 2.87, 22.41], [-6.69, 3.86, 23.43], [-6.65, 3.83, 25.39], [-8.34, 2.89, 25.8], [-1.66, 0.96, 6.9], [-3.32, -0.0, 6.76], [-3.32, -0.0, 8.79], [-1.66, 0.96, 9.11], [-1.66, 0.96, 11.02], [-3.32, -0.0, 12.01], [-3.32, 1.92, 13.01], [-3.32, 1.92, 14.92], [-3.32, -0.0, 15.21], [-3.32, 1.92, 17.2], [-3.32, -0.0, 17.2], [-3.32, -0.0, 19.19], [-3.32, 1.92, 19.49], [-3.31, 1.89, 21.4], [-3.31, 0.0, 22.38], [-1.61, 0.98, 23.43], [-1.66, 0.96, 25.39], [-3.35, 0.0, 25.38], [-3.32, 3.83, 6.9], [-4.98, 2.87, 6.76], [-4.98, 2.87, 8.79], [-3.32, 3.83, 9.11], [-3.32, 3.84, 11.02], [-4.98, 2.88, 12.01], [-4.98, 4.8, 13.01], [-4.98, 4.8, 14.92], [-4.98, 2.88, 15.21], [-4.98, 4.8, 17.2], [-4.98, 2.88, 17.2], [-4.98, 2.88, 19.19], [-4.98, 4.8, 19.49], [-5.0, 4.77, 21.4], [-5.0, 2.88, 22.38], [-3.29, 3.82, 23.31], [-3.33, 3.85, 25.22], [-4.96, 2.88, 25.38], [-13.29, -1.92, 6.9], [-14.95, 2.87, 6.76], [-14.95, 2.87, 8.79], [-13.29, -1.92, 9.11], [-13.29, -1.92, 11.02], [0.0, 0.0, 12.01], [-0.0, 1.92, 13.01], [-0.0, 1.92, 14.92], [0.0, 0.0, 15.21], [-0.0, 1.92, 17.2], [0.0, 0.0, 17.2], [0.0, 0.0, 19.19], [-0.0, 1.92, 19.49], [-0.01, 1.95, 21.4], [-0.01, 5.75, 22.41], [-13.33, -1.93, 23.36], [-13.3, -1.91, 25.29], [-14.92, -2.86, 25.79], [-14.95, 0.96, 6.9], [-1.66, 2.87, 6.76], [-1.66, 2.87, 8.79], [-14.95, 0.96, 9.11], [-14.95, 0.96, 11.02], [-1.66, 2.88, 12.01], [-1.66, 4.8, 13.01], [-1.66, 4.8, 14.92], [-1.66, 2.88, 15.21], [-1.66, 4.8, 17.2], [-1.66, 2.88, 17.2], [-1.66, 2.88, 19.19], [-1.66, 4.8, 19.49], [-1.64, 4.82, 21.4], [-1.64, 2.88, 22.39], [-0.04, 3.85, 23.46], [-0.02, 3.82, 25.45], [-1.74, 2.88, 25.73], [-5.66, 0.11, 49.24], [-5.65, 2.99, 49.17], [-5.67, 2.99, 46.39], [-5.66, 0.11, 46.44], [-5.67, 0.12, 43.28], [-5.67, 2.99, 43.28], [-5.67, 2.99, 40.29], [-5.67, 0.12, 40.29], [-5.67, 0.12, 37.3], [-5.67, 2.99, 37.3], [-5.67, 2.99, 34.31], [-5.67, 0.12, 34.31], [-5.71, 0.12, 31.25], [-5.66, 3.0, 31.19], [-5.74, 3.07, 28.31], [-5.86, 0.08, 28.35], [-11.64, 0.11, 49.24], [-11.63, 2.99, 49.17], [-11.65, 2.99, 46.39], [-11.64, 0.11, 46.44], [-11.65, 0.12, 43.28], [-11.65, 2.99, 43.28], [-11.65, 2.99, 40.29], [-11.65, 0.12, 40.29], [-11.65, 0.12, 37.3], [-11.65, 2.99, 37.3], [-11.65, 2.99, 34.31], [-11.65, 0.12, 34.31], [-11.64, 0.09, 31.29], [-11.64, 2.95, 31.15], [-11.64, 3.02, 28.39], [-11.64, 0.03, 28.54], [-8.65, 2.99, 49.24], [-8.64, 0.11, 49.17], [-8.66, 0.11, 46.39], [-8.65, 2.99, 46.44], [-8.66, 2.99, 43.28], [-8.66, 0.12, 43.28], [-8.66, 0.12, 40.29], [-8.66, 2.99, 40.29], [-8.66, 2.99, 37.3], [-8.66, 0.12, 37.3], [-8.66, 0.12, 34.31], [-8.66, 2.99, 34.31], [-8.62, 3.0, 31.33], [-8.64, 0.12, 31.31], [-8.68, 0.18, 28.32], [-8.57, 2.98, 28.35], [-2.67, 2.99, 49.24], [-2.66, 0.11, 49.17], [-2.68, 0.11, 46.39], [-2.67, 2.99, 46.44], [-2.68, 2.99, 43.28], [-2.68, 0.12, 43.28], [-2.68, 0.12, 40.29], [-2.68, 2.99, 40.29], [-2.68, 2.99, 37.3], [-2.68, 0.12, 37.3], [-2.68, 0.12, 34.31], [-2.68, 2.99, 34.31], [-2.63, 3.0, 31.25], [-2.66, 0.12, 31.19], [-2.58, 0.19, 28.3], [-2.47, 2.96, 28.35], [-14.63, -2.77, 49.24], [-14.62, 0.11, 49.17], [-14.64, 0.11, 46.39], [-14.63, -2.76, 46.44], [-14.64, -2.76, 43.28], [-14.64, 0.12, 43.28], [-14.64, 0.12, 40.29], [-14.64, -2.76, 40.29], [-14.64, -2.76, 37.3], [-14.64, 0.12, 37.3], [-14.64, 0.12, 34.31], [-14.64, -2.76, 34.31], [-14.66, -2.76, 31.33], [-14.64, 0.12, 31.31], [-14.59, 0.18, 28.32], [-14.7, -2.77, 28.35]], "relaxed_positions_A": [[-11.63, 0.96, 6.9], [-13.29, -0.0, 6.76], [-13.29, -0.0, 8.79], [-11.63, 0.96, 9.11], [-11.63, 0.96, 11.02], [-13.29, 0.0, 12.01], [-13.29, 1.92, 13.01], [-13.29, 1.92, 14.92], [-13.29, 0.0, 15.21], [-13.29, 1.92, 17.2], [-13.29, 0.0, 17.2], [-13.29, 0.0, 19.19], [-13.29, 1.92, 19.49], [-13.31, 1.91, 21.4], [-13.31, -0.0, 22.39], [-11.63, 0.95, 23.31], [-11.63, 0.97, 25.21], [-13.25, -0.01, 25.51], [-8.3, 0.96, 6.9], [-9.96, -0.0, 6.76], [-9.97, -0.0, 8.79], [-8.3, 0.96, 9.11], [-8.31, 0.96, 11.02], [-9.97, 0.0, 12.01], [-9.97, 1.92, 13.01], [-9.97, 1.92, 14.92], [-9.97, 0.0, 15.21], [-9.97, 1.92, 17.2], [-9.97, 0.0, 17.2], [-9.97, 0.0, 19.19], [-9.97, 1.92, 19.49], [-9.94, 1.91, 21.4], [-9.95, -0.0, 22.39], [-8.27, 0.97, 23.48], [-8.29, 0.94, 25.45], [-10.01, -0.01, 25.51], [-9.97, 3.83, 6.9], [-11.63, 2.87, 6.76], [-11.63, 2.87, 8.79], [-9.96, 3.83, 9.11], [-9.97, -1.92, 11.02], [-11.63, 2.88, 12.01], [-11.63, -0.96, 13.01], [-11.63, -0.96, 14.92], [-11.63, 2.88, 15.21], [-11.63, -0.96, 17.2], [-11.63, 2.88, 17.2], [-11.63, 2.88, 19.19], [-11.63, -0.96, 19.49], [-11.63, -0.99, 21.4], [-11.63, 2.88, 22.37], [-9.93, 3.83, 23.38], [-9.97, -1.92, 25.3], [-11.63, 2.87, 25.41], [-4.98, 0.96, 6.9], [-6.64, -0.0, 6.76], [-6.64, -0.0, 8.79], [-4.98, 0.96, 9.11], [-4.98, 0.96, 11.02], [-6.64, 0.0, 12.01], [-6.64, 1.92, 13.01], [-6.64, 1.92, 14.92], [-6.64, 0.0, 15.21], [-6.64, 1.92, 17.2], [-6.64, 0.0, 17.2], [-6.64, 0.0, 19.19], [-6.64, 1.92, 19.49], [-6.66, 1.94, 21.4], [-6.66, -0.0, 22.4], [-5.01, 0.95, 23.33], [-4.98, 0.97, 25.24], [-6.57, 0.0, 25.74], [-6.64, 3.83, 6.9], [-8.3, 2.87, 6.76], [-8.3, 2.87, 8.79], [-6.64, 3.83, 9.11], [-6.64, 3.84, 11.02], [-8.31, 2.88, 12.01], [-8.31, -0.96, 13.01], [-8.31, -0.96, 14.92], [-8.31, 2.88, 15.21], [-8.31, -0.96, 17.2], [-8.31, 2.88, 17.2], [-8.31, 2.88, 19.19], [-8.31, -0.96, 19.49], [-8.3, -0.93, 21.4], [-8.3, 2.87, 22.41], [-6.69, 3.85, 23.44], [-6.65, 3.83, 25.39], [-8.34, 2.89, 25.81], [-1.66, 0.96, 6.9], [-3.32, -0.0, 6.76], [-3.32, -0.0, 8.79], [-1.66, 0.96, 9.11], [-1.66, 0.96, 11.02], [-3.32, 0.0, 12.01], [-3.32, 1.92, 13.01], [-3.32, 1.92, 14.92], [-3.32, 0.0, 15.21], [-3.32, 1.92, 17.2], [-3.32, 0.0, 17.2], [-3.32, 0.0, 19.19], [-3.32, 1.92, 19.49], [-3.31, 1.89, 21.4], [-3.31, 0.0, 22.38], [-1.62, 0.97, 23.44], [-1.65, 0.95, 25.39], [-3.34, -0.0, 25.42], [-3.32, 3.83, 6.9], [-4.98, 2.87, 6.76], [-4.98, 2.87, 8.79], [-3.32, 3.83, 9.11], [-3.32, 3.84, 11.02], [-4.98, 2.88, 12.01], [-4.98, 4.8, 13.01], [-4.98, 4.8, 14.92], [-4.98, 2.88, 15.21], [-4.98, 4.8, 17.2], [-4.98, 2.88, 17.2], [-4.98, 2.88, 19.19], [-4.98, 4.8, 19.49], [-5.0, 4.77, 21.4], [-5.0, 2.88, 22.38], [-3.3, 3.83, 23.33], [-3.33, 3.85, 25.24], [-4.96, 2.88, 25.43], [-13.29, -1.92, 6.9], [-14.95, 2.87, 6.76], [-14.95, 2.87, 8.79], [-13.29, -1.92, 9.11], [-13.29, -1.92, 11.02], [0.0, 0.0, 12.01], [0.0, 1.92, 13.01], [0.0, 1.92, 14.92], [0.0, 0.0, 15.21], [0.0, 1.92, 17.2], [0.0, 0.0, 17.2], [0.0, 0.0, 19.19], [0.0, 1.92, 19.49], [-0.01, 1.95, 21.4], [-0.01, 5.75, 22.41], [-13.33, -1.93, 23.38], [-13.29, -1.92, 25.3], [-14.92, -2.86, 25.81], [-14.95, 0.96, 6.9], [-1.66, 2.87, 6.76], [-1.66, 2.87, 8.79], [-14.95, 0.96, 9.11], [-14.95, 0.96, 11.02], [-1.66, 2.88, 12.01], [-1.66, 4.8, 13.01], [-1.66, 4.8, 14.92], [-1.66, 2.88, 15.21], [-1.66, 4.8, 17.2], [-1.66, 2.88, 17.2], [-1.66, 2.88, 19.19], [-1.66, 4.8, 19.49], [-1.65, 4.82, 21.4], [-1.64, 2.88, 22.4], [-0.04, 3.85, 23.48], [-0.01, 3.82, 25.46], [-1.74, 2.88, 25.74], [-5.65, 0.11, 49.25], [-5.64, 2.99, 49.18], [-5.66, 2.99, 46.4], [-5.66, 0.11, 46.45], [-5.66, 0.12, 43.29], [-5.66, 2.99, 43.29], [-5.66, 2.99, 40.3], [-5.66, 0.12, 40.3], [-5.66, 0.12, 37.31], [-5.66, 2.99, 37.31], [-5.66, 2.99, 34.32], [-5.66, 0.12, 34.32], [-5.7, 0.12, 31.27], [-5.68, 3.0, 31.22], [-5.72, 3.07, 28.35], [-5.84, 0.08, 28.38], [-11.63, 0.11, 49.25], [-11.62, 2.99, 49.18], [-11.64, 2.99, 46.4], [-11.64, 0.11, 46.45], [-11.64, 0.12, 43.29], [-11.64, 2.99, 43.29], [-11.64, 2.99, 40.3], [-11.64, 0.12, 40.3], [-11.64, 0.12, 37.31], [-11.64, 2.99, 37.31], [-11.64, 2.99, 34.32], [-11.64, 0.12, 34.32], [-11.64, 0.1, 31.3], [-11.64, 2.96, 31.19], [-11.64, 3.06, 28.4], [-11.64, 0.05, 28.53], [-8.64, 2.99, 49.25], [-8.63, 0.11, 49.18], [-8.65, 0.11, 46.4], [-8.65, 2.99, 46.45], [-8.65, 2.99, 43.29], [-8.65, 0.12, 43.29], [-8.65, 0.12, 40.3], [-8.65, 2.99, 40.3], [-8.65, 2.99, 37.31], [-8.65, 0.12, 37.31], [-8.65, 0.12, 34.32], [-8.65, 2.99, 34.32], [-8.63, 3.0, 31.34], [-8.63, 0.13, 31.33], [-8.67, 0.19, 28.37], [-8.57, 2.98, 28.37], [-2.66, 2.99, 49.25], [-2.65, 0.11, 49.18], [-2.67, 0.11, 46.4], [-2.67, 2.99, 46.45], [-2.67, 2.99, 43.29], [-2.67, 0.12, 43.29], [-2.67, 0.12, 40.3], [-2.67, 2.99, 40.3], [-2.67, 2.99, 37.31], [-2.67, 0.12, 37.31], [-2.67, 0.12, 34.32], [-2.67, 2.99, 34.32], [-2.63, 3.0, 31.27], [-2.65, 0.12, 31.21], [-2.6, 0.19, 28.35], [-2.49, 2.96, 28.38], [-14.62, -2.77, 49.25], [-14.61, 0.11, 49.18], [-14.63, 0.11, 46.4], [-14.63, -2.76, 46.45], [-14.63, -2.76, 43.29], [-14.63, 0.12, 43.29], [-14.63, 0.12, 40.3], [-14.63, -2.76, 40.3], [-14.63, -2.76, 37.31], [-14.63, 0.12, 37.31], [-14.63, 0.12, 34.32], [-14.63, -2.76, 34.32], [-14.65, -2.76, 31.34], [-14.64, 0.13, 31.33], [-14.6, 0.19, 28.37], [-14.7, -2.77, 28.37]], "largest_force_eV_per_A": 0.064}, "notes_on_the_results": {"warnings": ["Spin–orbit coupling may close or invert PbS's gap, so its edges may be out by a few tenths of an eV.", "The comparison with measurements had no search of the whole zone, and took every spin–orbit shift from r²SCAN, so it doesn't test how the edges of PbS are found here."]}, "run_times": ["structure search with the learned potential PET-MAD and D3 (242 atoms): 428 s on 16 vCPUs (AMD EPYC).", "r²SCAN+rVV10 potentials and edges of a bulk crystal in our DFT code, 2 runs (2 to 18 atoms): 5 to 10 s each on 16 vCPUs (AMD EPYC).", "HSE06 band edges of a bulk crystal in our DFT code, 2 runs (2 to 18 atoms): 8 s each on 16 vCPUs (AMD EPYC).", "r²SCAN+rVV10 relaxation of a slab in our DFT code, 5 runs (80 to 242 atoms): 41 to 1,052 s each on 16 vCPUs (AMD EPYC, Intel Xeon).", "r²SCAN+rVV10 single point of a slab in our DFT code, 5 runs (80 to 242 atoms): 54 to 400 s each on 16 vCPUs (AMD EPYC).", "HSE06 band edges of Al₅C₃N, at listed points and over the zone, in our DFT code (18 atoms): 11 s on 16 vCPUs (AMD EPYC).", "HSE06 band edges of PbS, at listed points and over the zone, in our DFT code (2 atoms): 9 s on 16 vCPUs (AMD EPYC).", "HSE06 band edges of PbS over the zone, without and with spin–orbit coupling, each started from r²SCAN, in our DFT code (2 atoms): 54 s on 16 vCPUs (Intel Xeon)."]}